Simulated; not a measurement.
{"formula": "YMn9Si2", "space_group": "I4_1/amd", "property": "plasma frequency and Fermi velocity", "method": {"name": "r²SCAN", "program": "The DFT code and BoltzTraP2 26.3.1", "known_error": "In our tests on 28 metals, its plasma frequencies missed the measured ones by 13% in the median and were mostly too high, most of all in the magnets Fe and FeSn, at 1.7 and 2.6 times the measured."}, "notes": ["BoltzTraP2 interpolated the bands from 766 irreducible k-points. The sums over the Fermi surface are at 300 K, without spin–orbit coupling, averaged over magnetic domains. The plasma frequency is Drude's, unscreened. All electrons are taken to have one mean free path λ, which isn't calculated. Correlations that make electrons heavier are left out.", "These are the figures of the magnetic order that is given, and can change much with that order.", "The remaining notes are on the crystal's structure and ground state.", "r²SCAN can give a metal moments that are too large, or that the real one lacks, and can choose the wrong order.", "r²SCAN's large moments on Mn made several metals' volumes over 5% too large in our tests."], "caution": "The crystal's structure or ground state is in some doubt; see the notes after the results.", "values": {"plasma_frequency_eV": 1.59, "rms_fermi_velocity_1e5_m_per_s": 1.52, "resistivity_times_mean_free_path_1e-16_ohm_m2": 32.6, "lowest_plasma_frequency_eV": 1.57, "highest_plasma_frequency_eV": 1.62, "resistivity_times_mean_free_path_along_best_axis_1e-16_ohm_m2": 30.8, "resistivity_times_mean_free_path_along_worst_axis_1e-16_ohm_m2": 33.6, "spin_polarisation_of_current_percent": 10}, "structure": {"origin_choice": 2, "cell": {"a": 10.456, "c": 6.579}, "sites": [["Y", "4a", 0, 0.75, 0.125], ["Mn", "4b", 0, 0.25, 0.375], ["Mn", "32i", 0.122, 0.0458, 0.1804], ["Si", "8d", 0, 0, 0.5]], "relaxed_in": "r²SCAN", "starting_structure": "a guess, made by putting other elements into a known structure and scaling its cell"}, "ground_state": {"method": "r²SCAN", "program": "dft", "energy_above_hull_meV_per_atom": 40, "magnetic_order": "ferrimagnetic", "kind_of_order_is_decided_in_this_method": false}, "notes_on_the_results": {"notes": ["The plasma frequency is 1.57 eV in the ab plane and 1.62 along c, with a root mean square of 1.59.", "The resistivity times λ is 33.6 × 10⁻¹⁶ Ω m² in the ab plane and 30.8 along c, with a harmonic mean of 32.6.", "The mean plasma frequency is 1.17 eV for the majority spin and 1.07 eV for the minority spin, which add in squares. In these sums the two spins have 0.30 and 0.32 states per eV and atom, with root-mean-square velocities of 1.62 and 1.42 × 10⁵ m/s. With one relaxation time, the current's spin polarisation is 10%, in favour of the majority spin.", "The remaining notes are on the crystal's structure and ground state.", "The magnetic order is undecided, since the lowest states are too close to rank with confidence.", "In its magnetic order, a distortion strains the crystal by up to 0.6% and shifts atoms by up to 0.02 Å, which is averaged out in the structure that is given."]}, "run_times": {"this_property": ["r²SCAN single point with band energies, 13 runs (24 atoms, 256 k-points, spin-polarised): from 47 s (bands at 172 k-points) to 3.1 min (bands at 160 k-points) on 16 vCPUs, summing to 32 min.", "BoltzTraP2, band interpolation and Boltzmann transport, 4 runs (24 atoms, 22 bands): from 5 s (57 irreducible k-points) to 7 s (766 irreducible k-points) on 4 vCPUs (AMD EPYC), summing to 22 s.", "Together these used 8.4 vCPU-hours."]}}